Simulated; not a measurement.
{"formula": "Ca6Au3Ge5", "space_group": "Cm", "property": "orbital make-up of the electronic states", "method": {"name": "r²SCAN, with Löwdin's projections of the states", "program": "our DFT code", "known_error": "In our tests on 61 crystals, our DFT code and VASP agreed within 0.05 eV on a centre and 1 point on a share nine times in ten, but another choice of orbitals often changes a share by 10 to 60% of itself, and typically moves a centre by 0.1 eV, or by 0.3 for an early metal's d and 0.7 for a metal's p."}, "notes": ["Our DFT code projects the states on free atoms' orbitals, made orthogonal by Löwdin's method, and our own script averages over energy, so counts and shares are approximate.", "A shell's centre is the mean energy of the middle 80% of its filled states, over all its element's atoms, and its marks are the means around their 10% and 90% points. Its count includes its share of the bonds, so a formally empty shell has one too.", "Energies are from the Fermi level, and states are counted down to −12 eV, or −17 for Ge 4s and Ge 4p. A shell may have gaps between its marks, so its centre is a mean and needn't be a level. Weight in a distant band can pull a mark far out, and the centre too.", "Densities of states are of both spins, and are converged to about 5%, except beside narrow peaks and in dips. Those at the Fermi level are averaged over about 0.1 eV, so beside a steep edge they take in its tail.", "The rest of the states lies in shells that aren't named, such as most elements' outer s, or in no orbital, as between the atoms. Most metals' empty p shells aren't projected on, so their neighbours' counts and shares take in part of that weight.", "The empty d shell of Ca is projected on for the shares, and not for the counts.", "The d shell of Ca is wide enough to take in part of the neighbours' states, so its weight at the Fermi level can be too high.", "These states are calculated without spin–orbit coupling, which would split Au 5d."], "structure": {"cell": {"a": 10.83, "b": 4.494, "c": 14.344, "beta": 110.14}, "sites": [["Ca", "2a", 0, 0, 0], ["Ca", "2a", 0.0615, 0, 0.5382], ["Ca", "2a", 0.1422, 0, 0.3086], ["Ca", "2a", 0.2058, 0, 0.8476], ["Ca", "2a", 0.3451, 0, 0.1553], ["Ca", "2a", 0.8616, 0, 0.696], ["Au", "2a", 0.3537, 0, 0.5426], ["Au", "2a", 0.4922, 0, 0.3825], ["Au", "2a", 0.8385, 0, 0.3081], ["Ge", "2a", 0.4962, 0, 0.8477], ["Ge", "2a", 0.5742, 0, 0.6975], ["Ge", "2a", 0.6301, 0, 0.1465], ["Ge", "2a", 0.7082, 0, 0.9983], ["Ge", "2a", 0.7453, 0, 0.4665]], "relaxed_in": "r²SCAN", "starting_structure": "a guess, made by putting other elements into another crystal's structure, and relaxing or resizing it with learned potentials"}, "values": {"filled_shells": {"Au 5d": {"electrons_per_atom": 9.7, "centre_eV": -4.75, "lower_mark_eV": -5.7, "upper_mark_eV": -3.4}, "Ge 4s": {"electrons_per_atom": 1.6, "centre_eV": -8.37, "lower_mark_eV": -10.4, "upper_mark_eV": -3.8}, "Ge 4p": {"electrons_per_atom": 3.7, "centre_eV": -2.3, "lower_mark_eV": -5.7, "upper_mark_eV": -0.6}}, "states_at_the_fermi_level_per_eV_per_atom": 0.36, "mean_states_per_eV_per_atom_in_ranges_from_the_fermi_level": {"−1.5 to 0 eV": 0.46, "−0.3 to 0 eV": 0.39, "0 to 0.3 eV": 0.26, "0 to 1.5 eV": 0.38}, "shares_at_the_fermi_level_percent": {"Ge 4p": 41, "Ca 3d": 34, "Au 5d": 6, "Ge 4s": 1, "the rest": 18}, "states_at_the_fermi_level_per_eV_per_atom_of_its_element": {"Ca 3d": 0.29, "Au 5d": 0.096, "Ge 4s": 0.012, "Ge 4p": 0.42}}, "ground_state": {"method": "r²SCAN", "program": "our DFT code", "energy_above_hull_meV_per_atom": 6, "magnetic_order": "none"}, "notes_on_the_results": {"notes": ["Within 1.5 eV of the Fermi level the density of states, per eV and atom and averaged over about 0.1 eV, is highest (0.61) at +1.30 eV. Within 1.5 eV of the Fermi level it is lowest (0.17) at +0.50 eV."]}, "run_times": {"this_property": ["Our DFT code, r²SCAN single point with density of states, 2 runs (14 atoms, 9×9×9 k-mesh, 16×16×16 k-mesh for the density of states): 8.9 to 9.5 min each on 16 vCPUs (AMD EPYC).", "Of these, the runs added for the analysis of the shells (methods run: r²SCAN) used 2.5 vCPU-hours.", "Of these, the runs added for the analysis of the Fermi level (methods run: r²SCAN) used 2.4 vCPU-hours.", "A calculation may also rest on runs that weren't added for it."]}}